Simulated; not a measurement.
{"formula": "Gd2YTaO7", "space_group": "Cmcm", "property": "magnetic ground state among collinear orders", "method": {"name": "r²SCAN", "program": "dft", "known_error": "On compounds whose moments are Gd's in our tests, it told rightly whether a magnet has a net moment or is an antiferromagnet in 74 of 88, and gave a net moment to 14 of the 68 antiferromagnets. Its competing phases and elements may have used any of our builds. Put on one zero, their energies agreed within 0.13 meV per atom in nine of ten, but about one magnetic run in fifty ended in another state."}, "notes": ["The moments are spins alone, and a site's is that within a sphere whose radius is about 0.4 of its atom's shortest bond.", "The values with spin–orbit coupling rest on a further run, with no atom moved and the spins started along c. All the others leave it out.", "In a wide-gap oxide of Ti, V, Nb, Ta, Mo or W, the gap in r²SCAN is typically 0 to 15% below the measured edge of absorption, by our tests.", "With spin–orbit coupling a gap in r²SCAN is usually too narrow, so it needn't be nearer the real one than the gap without."], "caution": "Some of these results are doubtful; see the notes after them.", "structure": {"cell": {"a": 7.46, "b": 10.611, "c": 7.52}, "sites": [["Gd", "8g", 0.2331, 0.2674, 0.25], ["Y", "4a", 0, 0, 0], ["Ta", "4b", 0, 0.5, 0], ["O", "4c", 0, 0.1352, 0.25], ["O", "4c", 0, 0.4372, 0.25], ["O", "4c", 0, 0.8737, 0.25], ["O", "16h", 0.1957, 0.3767, 0.5315]], "relaxed_in": "r²SCAN", "starting_structure": "a guess, made by putting other elements into another crystal's structure, and relaxing or resizing it with learned potentials"}, "values": {"magnetic_order": "antiferromagnetic", "kind_of_order_is_decided_in_this_method": true, "net_moment_μB_per_formula_unit": 0.0, "site_moments_μB": {"Gd": [6.83, -6.83]}, "with_spin_orbit": {"sizes_of_spin_moments_μB": {"Gd": 6.8}}, "without_it_on_the_same_k_points": {"sizes_of_spin_moments_μB": {"Gd": 6.83}}, "list_of_orders": [{"order": "the ground state's order (spins opposed in all of the Gd–Gd pairs at 3.48 Å, all at 3.79 Å and 1/3 at 5.31 Å)", "energy_meV_per_magnetic_atom": -1.7}, {"order": "spins opposed in all of the Gd–Gd pairs at 3.48 Å, all at 3.79 Å and none at 5.31 Å", "energy_meV_per_magnetic_atom": -1.6}, {"order": "spins opposed in all of the Gd–Gd pairs at 3.48 Å, half at 3.79 Å and 2/3 at 5.31 Å", "energy_meV_per_magnetic_atom": -1.2}, {"order": "spins opposed in all of the Gd–Gd pairs at 3.48 Å, half at 3.79 Å and 1/3 at 5.31 Å", "energy_meV_per_magnetic_atom": -1.2}, {"order": "parallel spins", "energy_meV_per_magnetic_atom": 0}]}, "ground_state": {"method": "r²SCAN", "program": "dft", "energy_above_hull_meV_per_atom": 17}, "notes_on_the_results": {"notes": ["By their coarse meshes of k-points, the list's energies can be several meV off.", "Spins are opposed in all of the Gd–Gd pairs at 3.48 Å and in all at 3.79 Å. The spins form alternating (111) layers, 2.2 to 2.5 Å apart.", "This is the lowest state found from 14 collinear starts. The list's distances and energies, per Gd, are from rougher runs with fewer k-points, on the structure relaxed from parallel spins. With the full k-points, and relaxed only where that promised a gain, this state lies 1.7 meV per Gd below parallel spins. Relaxing this order promised next to no gain, so its structure is the one to which the parallel start relaxed. The list leaves out further states, from −1.1 up."]}}